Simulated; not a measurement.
{"series": "On α-AlF₃(11-20), one Al atom takes 1 of a neutral base", "what_changes": "the ligand", "about": "These values are gathered from the members' own records, and the series may have further members that aren't given here. A pair of members is compared in the methods that have both. The methods disagree on it if two put it in opposite orders, each by more than any stated margin, and it's otherwise too close to tell if one is within that margin. Signs are counted likewise. A percentage is null where the mean size is within the margin. Agreement between methods doesn't show that they're right.", "quantities": [{"quantity": "the energy to take up the last ligand, in eV", "methods_and_checks": ["A model of a step in thermal atomic layer etching. Materials and reagents are varied systematically, so this pair needn't be a known or workable etch. Each value is the energy of its equation's right side less the left, so a large positive one is a very unfavourable step. What isn't in square brackets is a gas. Each gas is the one written molecule, though some would condense or form dimers, as those of Al and Ga do strongly. Plane-wave PAW DFT, with no zero-point terms. Learned potentials proposed the structures, r²SCAN+rVV10 converged them, and any other method is a single point on those. RPBE has no dispersion term, so can put a state that dispersion binds, as it does a large adsorbed molecule, far too high. This sort of step hasn't been checked against measurements on surfaces. With two or more ligands on the atom, one search alone can miss a far lower form. "], "members": [{"member": "CO", "note": "[surface] + CO → [Al with 1 CO].", "r²SCAN+rVV10": -0.87, "HSE06-D3(BJ)": -0.77, "rev-vdW-DF2": -0.75, "RPBE": -0.39, "ωB97M-V": -0.75}, {"member": "NH₃", "note": "[surface] + NH₃ → [Al with 1 NH₃].", "r²SCAN+rVV10": -2.22, "HSE06-D3(BJ)": -2.15, "rev-vdW-DF2": -2.04, "RPBE": -1.56, "ωB97M-V": -2.16}, {"member": "PMe₃", "note": "[surface] + PMe₃ → [Al with 1 PMe₃]. PMe₃ is trimethylphosphine.", "r²SCAN+rVV10": -1.8, "HSE06-D3(BJ)": -1.79, "rev-vdW-DF2": -1.57, "RPBE": -0.74, "ωB97M-V": -1.7}, {"member": "TMEDA", "note": "[surface] + TMEDA → [Al with 1 TMEDA]. TMEDA is tetramethylethylenediamine.", "r²SCAN+rVV10": -3.15, "HSE06-D3(BJ)": -2.89, "rev-vdW-DF2": -2.68, "RPBE": -0.84, "ωB97M-V": -3.14}, {"member": "py", "note": "[surface] + pyridine → [Al with 1 py]. py is pyridine.", "r²SCAN+rVV10": -2.1, "HSE06-D3(BJ)": -2.0, "rev-vdW-DF2": -1.87, "RPBE": -1.02, "ωB97M-V": -2.05}], "agreement": {"margin": 0.03, "all methods but RPBE": {"on_each_member's_sign": {"agree": 5, "disagree": 0}, "on_each_pair's_order": {"agree": 10, "disagree": 0}}, "all methods": {"on_each_member's_sign": {"agree": 5, "disagree": 0}, "on_each_pair's_order": {"agree": 8, "disagree": 2}}, "HSE06-D3(BJ) against r²SCAN+rVV10": {"on_each_member's_sign": {"agree": 5, "disagree": 0}, "on_each_pair's_order": {"agree": 10, "disagree": 0}, "mean_difference": 0.108, "mean_absolute_difference_as_percent_of_the_mean_size": 5.3, "mean_absolute_difference_in_changes_between_members_as_percent_of_their_mean_size": 10.6}, "rev-vdW-DF2 against r²SCAN+rVV10": {"on_each_member's_sign": {"agree": 5, "disagree": 0}, "on_each_pair's_order": {"agree": 10, "disagree": 0}, "mean_difference": 0.246, "mean_absolute_difference_as_percent_of_the_mean_size": 12.1, "mean_absolute_difference_in_changes_between_members_as_percent_of_their_mean_size": 15.1}, "ωB97M-V against r²SCAN+rVV10": {"on_each_member's_sign": {"agree": 5, "disagree": 0}, "on_each_pair's_order": {"agree": 10, "disagree": 0}, "mean_difference": 0.068, "mean_absolute_difference_as_percent_of_the_mean_size": 3.4, "mean_absolute_difference_in_changes_between_members_as_percent_of_their_mean_size": 5.4}, "RPBE against r²SCAN+rVV10": {"on_each_member's_sign": {"agree": 5, "disagree": 0}, "on_each_pair's_order": {"agree": 8, "disagree": 2}, "mean_difference": 1.12, "mean_absolute_difference_as_percent_of_the_mean_size": 55.1, "mean_absolute_difference_in_changes_between_members_as_percent_of_their_mean_size": 81.9}}}, {"quantity": "the energy for the atom to leave with its ligands, in eV", "methods_and_checks": ["A model of a step in thermal atomic layer etching. Materials and reagents are varied systematically, so this pair needn't be a known or workable etch. Each value is the energy of its equation's right side less the left, so a large positive one is a very unfavourable step. What isn't in square brackets is a gas. Each gas is the one written molecule, though some would condense or form dimers, as those of Al and Ga do strongly. Plane-wave PAW DFT, with no zero-point terms. Learned potentials proposed the structures, r²SCAN+rVV10 converged them, and any other method is a single point on those. RPBE has no dispersion term, so can put a state that dispersion binds, as it does a large adsorbed molecule, far too high. This sort of step hasn't been checked against measurements on surfaces. With two or more ligands on the atom, one search alone can miss a far lower form. "], "members": [{"member": "CO", "note": "[Al with 1 CO] → [vacancy] + AlF₃(CO). In r²SCAN+rVV10 the vacancy can heal by 0.9 eV.", "r²SCAN+rVV10": 4.41, "HSE06-D3(BJ)": 3.99, "rev-vdW-DF2": 3.63, "RPBE": 2.12, "ωB97M-V": 4.19}, {"member": "NH₃", "note": "[Al with 1 NH₃] → [vacancy] + AlF₃(NH₃). In r²SCAN+rVV10 the vacancy can heal by 0.9 eV.", "r²SCAN+rVV10": 4.63, "HSE06-D3(BJ)": 4.24, "rev-vdW-DF2": 3.86, "RPBE": 2.3, "ωB97M-V": 4.42}, {"member": "PMe₃", "note": "[Al with 1 PMe₃] → [vacancy] + AlF₃(PMe₃). In r²SCAN+rVV10 the vacancy can heal by 0.9 eV.", "r²SCAN+rVV10": 4.4, "HSE06-D3(BJ)": 4.03, "rev-vdW-DF2": 3.58, "RPBE": 1.67, "ωB97M-V": 4.22}, {"member": "TMEDA", "note": "[Al with 1 TMEDA] → [vacancy] + AlF₃(TMEDA). In r²SCAN+rVV10 the vacancy can heal by 0.9 eV.", "r²SCAN+rVV10": 5.13, "HSE06-D3(BJ)": 4.68, "rev-vdW-DF2": 4.21, "RPBE": 1.75, "ωB97M-V": 4.96}, {"member": "py", "note": "[Al with 1 py] → [vacancy] + AlF₃(py). In r²SCAN+rVV10 the vacancy can heal by 0.9 eV.", "r²SCAN+rVV10": 4.37, "HSE06-D3(BJ)": 3.97, "rev-vdW-DF2": 3.56, "RPBE": 1.72, "ωB97M-V": 4.18}], "agreement": {"margin": 0.03, "all methods but RPBE": {"on_each_member's_sign": {"agree": 5, "disagree": 0}, "on_each_pair's_order": {"agree": 7, "disagree": 1, "too_close_to_tell": 2}}, "all methods": {"on_each_member's_sign": {"agree": 5, "disagree": 0}, "on_each_pair's_order": {"agree": 4, "disagree": 4, "too_close_to_tell": 2}}, "HSE06-D3(BJ) against r²SCAN+rVV10": {"on_each_member's_sign": {"agree": 5, "disagree": 0}, "on_each_pair's_order": {"agree": 7, "disagree": 0, "too_close_to_tell": 3}, "mean_difference": -0.406, "mean_absolute_difference_as_percent_of_the_mean_size": 8.8, "mean_absolute_difference_in_changes_between_members_as_percent_of_their_mean_size": 10.9}, "rev-vdW-DF2 against r²SCAN+rVV10": {"on_each_member's_sign": {"agree": 5, "disagree": 0}, "on_each_pair's_order": {"agree": 8, "disagree": 0, "too_close_to_tell": 2}, "mean_difference": -0.82, "mean_absolute_difference_as_percent_of_the_mean_size": 17.9, "mean_absolute_difference_in_changes_between_members_as_percent_of_their_mean_size": 19.4}, "ωB97M-V against r²SCAN+rVV10": {"on_each_member's_sign": {"agree": 5, "disagree": 0}, "on_each_pair's_order": {"agree": 7, "disagree": 0, "too_close_to_tell": 3}, "mean_difference": -0.194, "mean_absolute_difference_as_percent_of_the_mean_size": 4.2, "mean_absolute_difference_in_changes_between_members_as_percent_of_their_mean_size": 7.4}, "RPBE against r²SCAN+rVV10": {"on_each_member's_sign": {"agree": 5, "disagree": 0}, "on_each_pair's_order": {"agree": 5, "disagree": 2, "too_close_to_tell": 3}, "mean_difference": -2.68, "mean_absolute_difference_as_percent_of_the_mean_size": 58.3, "mean_absolute_difference_in_changes_between_members_as_percent_of_their_mean_size": 147.4}}}, {"quantity": "the energy of the whole removal from this site, in eV", "methods_and_checks": ["A model of a step in thermal atomic layer etching. Materials and reagents are varied systematically, so this pair needn't be a known or workable etch. Each value is the energy of its equation's right side less the left, so a large positive one is a very unfavourable step. What isn't in square brackets is a gas. Each gas is the one written molecule, though some would condense or form dimers, as those of Al and Ga do strongly. Plane-wave PAW DFT, with no zero-point terms. Learned potentials proposed the structures, r²SCAN+rVV10 converged them, and any other method is a single point on those. RPBE has no dispersion term, so can put a state that dispersion binds, as it does a large adsorbed molecule, far too high. This sort of step hasn't been checked against measurements on surfaces. With two or more ligands on the atom, one search alone can miss a far lower form. "], "members": [{"member": "CO", "note": "[surface] + CO → [vacancy] + AlF₃(CO). In r²SCAN+rVV10 the vacancy can heal by 0.9 eV.", "r²SCAN+rVV10": 3.54, "HSE06-D3(BJ)": 3.22, "rev-vdW-DF2": 2.88, "RPBE": 1.73, "ωB97M-V": 3.44}, {"member": "NH₃", "note": "[surface] + NH₃ → [vacancy] + AlF₃(NH₃). In r²SCAN+rVV10 the vacancy can heal by 0.9 eV.", "r²SCAN+rVV10": 2.41, "HSE06-D3(BJ)": 2.09, "rev-vdW-DF2": 1.82, "RPBE": 0.74, "ωB97M-V": 2.26}, {"member": "PMe₃", "note": "[surface] + PMe₃ → [vacancy] + AlF₃(PMe₃). In r²SCAN+rVV10 the vacancy can heal by 0.9 eV.", "r²SCAN+rVV10": 2.6, "HSE06-D3(BJ)": 2.24, "rev-vdW-DF2": 2.02, "RPBE": 0.92, "ωB97M-V": 2.53}, {"member": "TMEDA", "note": "[surface] + TMEDA → [vacancy] + AlF₃(TMEDA). In r²SCAN+rVV10 the vacancy can heal by 0.9 eV.", "r²SCAN+rVV10": 1.97, "HSE06-D3(BJ)": 1.79, "rev-vdW-DF2": 1.53, "RPBE": 0.91, "ωB97M-V": 1.81}, {"member": "py", "note": "[surface] + pyridine → [vacancy] + AlF₃(py). In r²SCAN+rVV10 the vacancy can heal by 0.9 eV.", "r²SCAN+rVV10": 2.27, "HSE06-D3(BJ)": 1.97, "rev-vdW-DF2": 1.69, "RPBE": 0.7, "ωB97M-V": 2.13}], "agreement": {"margin": 0.03, "all methods but RPBE": {"on_each_member's_sign": {"agree": 5, "disagree": 0}, "on_each_pair's_order": {"agree": 10, "disagree": 0}}, "all methods": {"on_each_member's_sign": {"agree": 5, "disagree": 0}, "on_each_pair's_order": {"agree": 7, "disagree": 2, "too_close_to_tell": 1}}, "HSE06-D3(BJ) against r²SCAN+rVV10": {"on_each_member's_sign": {"agree": 5, "disagree": 0}, "on_each_pair's_order": {"agree": 10, "disagree": 0}, "mean_difference": -0.296, "mean_absolute_difference_as_percent_of_the_mean_size": 11.6, "mean_absolute_difference_in_changes_between_members_as_percent_of_their_mean_size": 11.0}, "rev-vdW-DF2 against r²SCAN+rVV10": {"on_each_member's_sign": {"agree": 5, "disagree": 0}, "on_each_pair's_order": {"agree": 10, "disagree": 0}, "mean_difference": -0.57, "mean_absolute_difference_as_percent_of_the_mean_size": 22.3, "mean_absolute_difference_in_changes_between_members_as_percent_of_their_mean_size": 13.0}, "ωB97M-V against r²SCAN+rVV10": {"on_each_member's_sign": {"agree": 5, "disagree": 0}, "on_each_pair's_order": {"agree": 10, "disagree": 0}, "mean_difference": -0.124, "mean_absolute_difference_as_percent_of_the_mean_size": 4.8, "mean_absolute_difference_in_changes_between_members_as_percent_of_their_mean_size": 6.6}, "RPBE against r²SCAN+rVV10": {"on_each_member's_sign": {"agree": 5, "disagree": 0}, "on_each_pair's_order": {"agree": 7, "disagree": 2, "too_close_to_tell": 1}, "mean_difference": -1.56, "mean_absolute_difference_as_percent_of_the_mean_size": 60.9, "mean_absolute_difference_in_changes_between_members_as_percent_of_their_mean_size": 46.4}}}, {"quantity": "the energy of the whole removal from the bulk crystal, in eV", "methods_and_checks": ["A model of a step in thermal atomic layer etching. Materials and reagents are varied systematically, so this pair needn't be a known or workable etch. Each value is the energy of its equation's right side less the left, so a large positive one is a very unfavourable step. What isn't in square brackets is a gas. Each gas is the one written molecule, though some would condense or form dimers, as those of Al and Ga do strongly. Plane-wave PAW DFT, with no zero-point terms. Learned potentials proposed the structures, r²SCAN+rVV10 converged them, and any other method is a single point on those. RPBE has no dispersion term, so can put a state that dispersion binds, as it does a large adsorbed molecule, far too high. This sort of step hasn't been checked against measurements on surfaces. With two or more ligands on the atom, one search alone can miss a far lower form. "], "members": [{"member": "CO", "note": "[Al's share of the crystal] + CO → AlF₃(CO).", "r²SCAN+rVV10": 2.69, "HSE06-D3(BJ)": 2.45, "rev-vdW-DF2": 2.19, "RPBE": 1.3, "ωB97M-V": 2.63}, {"member": "NH₃", "note": "[Al's share of the crystal] + NH₃ → AlF₃(NH₃).", "r²SCAN+rVV10": 1.56, "HSE06-D3(BJ)": 1.32, "rev-vdW-DF2": 1.13, "RPBE": 0.32, "ωB97M-V": 1.46}, {"member": "PMe₃", "note": "[Al's share of the crystal] + PMe₃ → AlF₃(PMe₃).", "r²SCAN+rVV10": 1.75, "HSE06-D3(BJ)": 1.47, "rev-vdW-DF2": 1.33, "RPBE": 0.5, "ωB97M-V": 1.72}, {"member": "TMEDA", "note": "[Al's share of the crystal] + TMEDA → AlF₃(TMEDA).", "r²SCAN+rVV10": 1.12, "HSE06-D3(BJ)": 1.02, "rev-vdW-DF2": 0.84, "RPBE": 0.49, "ωB97M-V": 1.01}, {"member": "py", "note": "[Al's share of the crystal] + pyridine → AlF₃(py).", "r²SCAN+rVV10": 1.42, "HSE06-D3(BJ)": 1.2, "rev-vdW-DF2": 0.99, "RPBE": 0.28, "ωB97M-V": 1.33}], "agreement": {"margin": 0.03, "all methods but RPBE": {"on_each_member's_sign": {"agree": 5, "disagree": 0}, "on_each_pair's_order": {"agree": 10, "disagree": 0}}, "all methods": {"on_each_member's_sign": {"agree": 5, "disagree": 0}, "on_each_pair's_order": {"agree": 7, "disagree": 2, "too_close_to_tell": 1}}, "HSE06-D3(BJ) against r²SCAN+rVV10": {"on_each_member's_sign": {"agree": 5, "disagree": 0}, "on_each_pair's_order": {"agree": 10, "disagree": 0}, "mean_difference": -0.216, "mean_absolute_difference_as_percent_of_the_mean_size": 12.6, "mean_absolute_difference_in_changes_between_members_as_percent_of_their_mean_size": 11.0}, "rev-vdW-DF2 against r²SCAN+rVV10": {"on_each_member's_sign": {"agree": 5, "disagree": 0}, "on_each_pair's_order": {"agree": 10, "disagree": 0}, "mean_difference": -0.412, "mean_absolute_difference_as_percent_of_the_mean_size": 24.1, "mean_absolute_difference_in_changes_between_members_as_percent_of_their_mean_size": 13.0}, "ωB97M-V against r²SCAN+rVV10": {"on_each_member's_sign": {"agree": 5, "disagree": 0}, "on_each_pair's_order": {"agree": 10, "disagree": 0}, "mean_difference": -0.078, "mean_absolute_difference_as_percent_of_the_mean_size": 4.6, "mean_absolute_difference_in_changes_between_members_as_percent_of_their_mean_size": 5.8}, "RPBE against r²SCAN+rVV10": {"on_each_member's_sign": {"agree": 5, "disagree": 0}, "on_each_pair's_order": {"agree": 7, "disagree": 2, "too_close_to_tell": 1}, "mean_difference": -1.13, "mean_absolute_difference_as_percent_of_the_mean_size": 66.2, "mean_absolute_difference_in_changes_between_members_as_percent_of_their_mean_size": 47.0}}}]}